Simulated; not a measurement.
{"reaction": "MoH2Cp2 + SiH(OSiH3)3 → MoH3Cp + Si(OSiH3)3(cyclo[CHCHCHCHCH])", "site": "SiH(OSiH3)3 stands for a hydride. The surface is silica.", "what": "Exchange. It breaks Mo–C and Si–H, and makes Mo–H and Si–C.", "abbreviations": {"Cp": "cyclopentadienyl, C5H5"}, "about": "In area-selective deposition, unwanted growth often starts at a few sites or flaws of the surface that should stay bare. This is one first reaction at such a site, of a precursor, a fragment of one, an inhibitor, a co-reactant or a by-product. The second reactant is a small molecule that stands for one site of a surface, and its other groups only cap the bonds that would go on into the solid. It's free in the gas, so it lacks the solid's stiffness, crowding and neighbouring sites, and a cap that bends round and binds can set a value or a trend. Each molecule is taken as a monomer, though some dimerise, as many of Al's do. The entropies and rates are those of two free molecules, so they don't give a chance of sticking to a surface. The reaction was listed by rule, so the same pair may react faster in another way, and its molecules may never have been made. A complex may be held by a cap, and needn't be the lowest. Formulas show which atoms were joined at the start, and no multiple bonds.", "method": {"program": "PySCF 2.15.1, in Gaussian basis sets with density fitting. Elements beyond Kr have scalar-relativistic core potentials, and lighter ones no relativity.", "search": "The learned potential OrbMol-v2 searched each molecule's shapes, conformers and spins. It sought the path from random guesses with the bonds half made, and by drawing the free molecules together, and followed each saddle down on both sides. Isomers of one complex are taken to interconvert freely.", "structures": "The lowest few forms of each molecule and the lowest path's saddles were relaxed in ωB97X-D3(BJ), in def2-TZVP with def2-SVP on C and H. So were that path's intermediates, and the reactants' complex and the deepest one where the potential binds them by over 34 kJ/mol, in one whole spin. That functional also gave the harmonic vibrations (by finite differences), the dipoles, the Mayer bond orders and the Hirshfeld charges, whose free atoms are spherical, spin-restricted Hartree–Fock ones.", "energies": "Single points on those structures in def2-TZVPD, with no counterpoise correction. ωB97M-V is the main method, and each molecule has the spin that is lowest in it. Open shells are unrestricted, and so is a singlet saddle, pair's complex or molecule with a partly filled d shell, where ωB97X-D3(BJ) finds that lower. Those states were tested for stability only in that functional, from which the others start. The d⁰ molecules of Cr, Ru and Os were tested too, unless a doubt says otherwise, but are taken as open shells only where all four functionals prefer that by 8 kJ/mol or more, since exact exchange favours it. Other singlet molecules are restricted and untested. r²SCAN has no exact exchange, and usually puts barriers too low. Spin–orbit coupling is left out, but for the levels of free O, OH and halogen atoms, which are from separate first-order PBE0 runs in our DFT code.", "thermal_terms": "Ideal gases at 1 bar, of rigid rotors with unscaled harmonic vibrations, each in one conformer. The entropy of modes under about 100 cm⁻¹ is damped by Grimme's formula. All the methods share these terms.", "rates": "Transition-state theory from the free reactants over each saddle, with Eckart's tunnelling. That is in series with their meeting, as hard spheres 5 Å across, and with the products' parting, by detailed balance with such a meeting (or for a single product, with its falling apart at kT/h). They're forward rates, in the limit of high pressure, with any complex in a steady state. An error of 10 kJ/mol changes one eightfold at 300 °C. The shared entropies' error can be tenfold too, and isn't in the spread."}, "known_errors": ["Against measurements on small molecules, ωB97M-V missed three of our five marks. Its reaction enthalpies are off by 7 kJ/mol on average (8%) in 27 cases with no transition metal, which passed, and by 20 (24%) in 14 with one, which missed. Its 16 rates of abstraction are off threefold on average, which passed. Its 12 other rates are off twentyfold, and their changes between like cases by 106%, which missed. The worst are its only two of transition metals: Ti(NMe2)4 with NH3 is ten million times too slow, for no known reason, and Fe(CO)4 with H2, which changes spin, 20,000 times too fast. Its 20 activation energies are off by 7 kJ/mol (42%), which missed. In that order CCSD(T), which lacks that Ti case, is off by 6%, 16%, elevenfold, eightfold and 21%. Four more cases have no calculated rate. Nearly all the rates are of silanes and germanes, and none is of Mo, W, Ru, Rh or Ir, nor of an exchange between centres, a silylation, an addition to an oxo or a transfer of O.", "In 47 random cases with a rate, most of them small, a separate search from other random starts gave one over ten times higher in 1 (2%), by 300,000 times, and over ten times lower in 2.", "DFT refines only the potential's lowest saddle for a stage, unless that fails. ", "No site's model was checked against a measurement on a surface. So a small difference between two sites may be chance."], "molecules": {"MoH2Cp2": {"spin": "singlet", "reacting_bonds": ["Mo–C 2.22 Å, order 0.54; summed over that group's 5 donor atoms, 2.41"], "charges_e": ["Mo +0.35"], "dipole_D": 1.38, "symmetry_number": 2}, "SiH(OSiH3)3": {"spin": "singlet", "reacting_bonds": ["Si–H 1.47 Å, order 0.97"], "charges_e": ["Si +0.56"], "dipole_D": 0.9, "symmetry_number": 3}, "MoH3Cp": {"spin": "triplet", "other_spins_over_it_kJ_mol": {"singlet": {"ωB97M-V": 10.3, "PW6B95-D3(BJ)": 0.7, "PBE0-D3(BJ)": 14.0, "r²SCAN-D4": 15.9}}, "reacting_bonds": ["Mo–H 1.71 Å, order 0.91"], "charges_e": ["Mo +0.40"], "dipole_D": 3.68, "symmetry_number": 1}, "Si(OSiH3)3(cyclo[CHCHCHCHCH])": {"spin": "singlet", "reacting_bonds": ["Si–C 1.87 Å, order 0.98"], "charges_e": ["Si +0.56"], "dipole_D": 0.71, "symmetry_number": 1}}, "reaction_enthalpy_at_298_K_kJ_mol": {"ωB97M-V": 286.5, "PW6B95-D3(BJ)": 310.7, "PBE0-D3(BJ)": 290.0, "r²SCAN-D4": 283.7, "range": "27.0 kJ/mol, 9% of their mean size", "signs": "agree"}, "of_which_zero_point_kJ_mol": -18.5, "reaction_entropy_at_298_K_J_mol_K": 54.3, "ωB97M-V_reaction_free_energy_at_1_bar_kJ_mol": {"100 °C": 266.2, "200 °C": 260.3, "300 °C": 254.3, "400 °C": 248.1}, "paths": [{"whole_spin": "singlet", "tries": 124, "path": "The lowest found. A lower one may exist.", "stages": [{"saddle_between": "the reactants' complex and the products' complex, by descents in DFT", "imaginary_mode_cm-1": "308i", "enthalpy_over_the_free_reactants_at_298_K_kJ_mol": {"ωB97M-V": 217.4, "PW6B95-D3(BJ)": 208.8, "PBE0-D3(BJ)": 202.5, "r²SCAN-D4": 204.8, "range": "14.9 kJ/mol, 7% of their mean size", "signs": "agree"}, "of_which_zero_point_kJ_mol": 2.7, "entropy_at_298_K_J_mol_K": -218.0, "parting": ["Mo–C 2.15 Å, order 0.64; summed over that group's 5 donor atoms, 2.01", "Si–H 2.48 Å, order 0.09"], "forming": ["Mo–H 1.68 Å, order 0.82", "Si–C 2.06 Å, order 0.66"], "other_bonds_between_the_two": ["Mo–Si 2.90 Å, order 0.29", "H–Si 1.62 Å, order 0.49"], "charge_on_the_first_reactants_atoms_e": 0.3, "structure_Å": "Mo 0.00 0.00 0.00; C 0.78 -2.11 0.44; H 0.52 -2.57 1.39; C 1.81 -1.12 0.28; H 2.53 -0.76 1.01; C 1.86 -0.92 -1.17; H 2.51 -0.21 -1.68; C 1.23 -2.02 -1.81; H 1.25 -2.20 -2.89; C 0.53 -2.80 -0.88; H 0.47 -3.89 -0.98; C 0.59 2.01 -0.91; H 1.16 2.06 -1.84; C 1.13 1.96 0.41; H 2.18 1.99 0.68; C 0.03 1.90 1.31; H 0.09 1.89 2.40; C -1.18 1.91 0.54; H -2.19 1.89 0.94; C -0.83 2.01 -0.83; H -1.53 2.04 -1.67; H -0.89 -0.74 -1.36; H -0.06 -0.28 1.62; Si -3.22 -3.38 0.95; H -3.01 -4.41 2.00; H -4.39 -3.77 0.13; H -3.50 -2.08 1.62; O -1.83 -3.33 0.07; Si -1.44 -2.25 -1.12; H -1.42 -0.56 0.69; O -3.02 -1.58 -1.18; Si -3.81 -0.20 -1.49; H -3.92 0.66 -0.28; H -3.12 0.60 -2.54; H -5.18 -0.52 -1.96; O -1.46 -2.87 -2.67; Si -2.79 -3.07 -3.62; H -3.85 -3.85 -2.94; H -2.34 -3.81 -4.83; H -3.35 -1.76 -4.07"}], "lowest_complexes_found": [{"what": "the reactants' complex", "enthalpy_over_the_free_reactants_at_298_K_kJ_mol": {"ωB97M-V": -31.6, "PW6B95-D3(BJ)": -34.5, "PBE0-D3(BJ)": -30.3, "r²SCAN-D4": -26.1, "range": "8.4 kJ/mol, 27% of their mean size", "signs": "agree"}, "entropy_at_298_K_J_mol_K": -169.4, "parting": ["Mo–C 2.23 Å, order 0.55; summed over that group's 5 donor atoms, 2.47", "Si–H 1.47 Å, order 0.97"], "forming": ["Mo–H 3.90 Å, order 0.00", "Si–C 3.85 Å, order 0.00"], "charge_on_the_first_reactants_atoms_e": 0.08}]}, {"whole_spin": "triplet", "tries": 260, "path": "The lowest found, which DFT didn't confirm whole, so it has no rate. A lower one may exist.", "stages": [{"no_saddle_in_DFT": "The potential has one between the reactants' complex and the products' complex. Its run crashed, or ran out of time or memory."}]}], "rates": {"whole_spin": "singlet", "caution": "Some of these results are doubtful; see the notes after them.", "°C": [100, 200, 300, 400], "log10_rate_constant_cm3_per_molecule_and_s": {"ωB97M-V": [-48.2, -41.5, -37.1, -33.9], "PW6B95-D3(BJ)": [-50.3, -41.1, -36.3, -33.3], "PBE0-D3(BJ)": [-47.4, -39.9, -35.7, -32.8], "r²SCAN-D4": [-46.8, -40.1, -35.9, -33.0], "range": [3.5, 1.6, 1.4, 1.1]}, "ωB97M-V_log10_chance_per_collision": [-38.6, -31.9, -27.5, -24.4], "ωB97M-V_limited_at_300_°C_by": "a saddle", "ωB97M-V_tunnelling_factor_at_the_highest_saddle": [1.0, 1.0, 1.0, 1.0], "notes_on_the_results": {"caution": ["The triplet path has no rate, and may lie lower, so the real rate may be far higher than the one given."]}}, "doubts": ["Some of these results are doubtful; see the notes after them."], "notes_on_the_results": {"doubts": ["The rate is the singlet path's, which the products in their lowest spins can reach only by a change of spin. That crossing wasn't calculated, and can make it far slower, unless they can first form in that spin at little cost.", "The triplet path has no rate, and may lie lower, so the real rate may be far higher than the one given."]}, "run_times": ["search over shapes, conformers and spins, with the learned potential OrbMol-v2, 3 runs (14 to 23 atoms): 73 to 127 s each on 4 vCPUs (AMD EPYC, Intel Xeon).", "ωB97X-D3(BJ) relaxations and vibrations, and single points in four functionals, in PySCF, 2 runs (17 to 23 atoms): 1,118 to 2,501 s each on 8 vCPUs (AMD EPYC).", "ωB97X-D3(BJ) relaxations and vibrations, and single points in four functionals, in PySCF, 2 runs (14 to 26 atoms): 1,072 to 2,479 s each on 16 vCPUs (AMD EPYC).", "search over shapes, conformers and spins, with the learned potential OrbMol-v2 (26 atoms): 172 s on 16 vCPUs (AMD EPYC).", "search for a reaction's path, with the learned potential OrbMol-v2, 3 runs (40 atoms): 3,068 to 3,904 s each on 16 vCPUs (AMD EPYC, Intel Xeon).", "ωB97X-D3(BJ) saddle search and vibrations, and single points in four functionals, in PySCF (40 atoms): 45,287 s on 32 vCPUs (Intel Xeon).", "ωB97X-D3(BJ) relaxation of a complex, its vibrations, and single points in four functionals, in PySCF (40 atoms): 11,514 s on 32 vCPUs (AMD EPYC).", "a saddle search in PySCF, with no result as it passed its time limit: 60,004 s on 32 vCPUs (AMD EPYC).", "a saddle search in PySCF, with no result as it passed its time limit: 60,004 s on 60 vCPUs (AMD EPYC)."]}